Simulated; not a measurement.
{"property": "wetting of a surface by a metal: the energies of its first pseudomorphic layers", "metal": "Pd", "substrate": "Cu(110)", "series": ["Whole layers on Cu(110), by the metal", "Whole layers of Pd, by the substrate"], "slab": "The slab was cut from the bulk crystal, and its lowest 3 atoms are held. Its cell has 11 atoms.", "method": "Plane-wave PAW DFT, with a dipole correction, a 19×13 k-mesh and 0.15 eV of Gaussian smearing, from which the energies are extrapolated to none. r²SCAN+rVV10 (cutoff 450 eV) chose the structures. PBEsol (420 eV), rev-vdW-DF2 (420 eV) and RPBE (420 eV) relaxed those again wherever they give a value, with no wider search. Each of these has its own lattice constant. In the DFT code each final energy had a search for lower electronic states with collinear spins, which doesn't try every magnetic order. There is no spin–orbit, zero-point or thermal term, and no vibrations were calculated. The free atom is in each method's lowest state, which needn't be the real atom's.", "search": "Each layer has one atom in the face's smallest cell. It was relaxed from each deep hollow of the best stack so far. The stacks of two and three were also built whole on the clean slab, with each layer in either of its two deepest places, and relaxed. Each method then relaxed the best again from a shifted start with no symmetry, while the other places may be saddles. The buried layer began as the first, with its atom and the substrate's top one swapped. The face's smallest cell allows nothing with a longer period, such as a slightly denser or looser layer, a dislocation, a ripple, or an alloy or antiferromagnetic order within a layer, any of which could lie lower. The clean face is unreconstructed too, which favours wetting where the real one reconstructs.", "definitions": "A layer's energy is the best stack's with it less the best without it, for each atom, over the unstrained bulk metal. If the first is negative, a whole layer is lower than large islands on this bare surface, so the metal wets it in equilibrium. If it's positive, this pseudomorphic layer alone doesn't wet.", "known_errors": "This method missed our own mark against measurements. In r²SCAN+rVV10 the first layer's sign gave the observed growth in 29 of 35 pairs, and wrongly said 'wets' in 1 and 'does not wet' in 5, while guessing that metals alone are wetted gets 29. Most of the latter misses are cobalt's. Real growth needn't be in equilibrium, and no nitride or carbide was among those pairs. On twelve of their own faces, metals' layers, which should be zero, were within 0.04 eV of it (about 1% of their cohesive energies). The smallest cell can hold a layer that isn't stable. ", "doubts": ["Bulk Pd is magnetic in r²SCAN+rVV10 and RPBE, which the real metal isn't."], "layers'_energies_over_the_bulk_metal_eV": {"layer 1": {"r²SCAN+rVV10": -0.13, "PBEsol": -0.1, "rev-vdW-DF2": -0.08, "RPBE": -0.17}, "layer 2": {"r²SCAN+rVV10": 0.22, "PBEsol": 0.18, "rev-vdW-DF2": 0.17, "RPBE": 0.14}, "layer 3": {"r²SCAN+rVV10": 0.19, "PBEsol": 0.16, "rev-vdW-DF2": 0.14, "RPBE": 0.13}}, "agreement_on_the_sign": {"layer 1": "all 4 methods agree", "layer 2": "all 4 methods agree", "layer 3": "all 4 methods agree"}, "first_layer's_change_of_the_surface_energy_J_per_m2": {"r²SCAN+rVV10": -0.24, "PBEsol": -0.17, "rev-vdW-DF2": -0.14, "RPBE": -0.28}, "first_layer's_binding_against_free_atoms_eV": {"r²SCAN+rVV10": 4.57, "PBEsol": 4.54, "rev-vdW-DF2": 4.1, "RPBE": 3.26}, "first_layer_buried_under_the_substrate's_top_layer_over_lying_on_it_eV": {"r²SCAN+rVV10": -0.05, "PBEsol": -0.1, "rev-vdW-DF2": -0.13, "RPBE": -0.07}, "free_atom's_unpaired_electrons": {"r²SCAN+rVV10": 0.0, "PBEsol": 0.0, "rev-vdW-DF2": 0.0, "RPBE": 0.0}, "bulk_metal_cohesive_energy_eV": {"r²SCAN+rVV10": 4.44, "PBEsol": 4.44, "rev-vdW-DF2": 4.02, "RPBE": 3.09}, "in_r²SCAN+rVV10": {"surface_cell_ang": [[2.518, 0.0], [0.0, 3.561]], "bulk_metal": "fcc, with a = 3.890 Å", "principal_strains_of_the_layers_percent": {"against its own fcc (110)": [-8.5, -8.5]}, "clean_slab": {"work_function_eV": 4.39}, "with 1 layer": {"neighbours_beneath_from_the_first_layer_up": ["4 Cu at 2.57 Å and 1 Cu at 2.60 Å, and straight above Cu at a depth of 2.60 Å"], "bader_charges_from_the_first_layer_up_e": [-0.21], "Hirshfeld_moments_from_the_first_layer_up_muB": [0.0], "top_layer's_d_band_centre_within_-10_to_8_eV_of_the_Fermi_level_eV": -2.0, "work_function_eV": 4.78, "atoms_ang": ["Cu 0.000 0.000 2.000", "Cu 1.259 1.780 3.259", "Cu 0.000 0.000 4.518", "Cu 1.259 1.780 5.776", "Cu 0.000 0.000 7.034", "Cu 1.259 1.780 8.293", "Cu 0.000 0.000 9.548", "Cu 1.259 1.780 10.813", "Cu 0.000 0.000 12.060", "Cu 1.259 1.780 13.328", "Cu 0.000 0.000 14.575", "Pd 1.259 1.780 15.928"]}, "with 2 layers": {"neighbours_beneath_from_the_first_layer_up": ["4 Cu at 2.57 Å and 1 Cu at 2.64 Å, and straight above Cu at a depth of 2.64 Å", "4 Pd at 2.70 Å and 1 Cu at 2.96 Å, and straight above Cu at a depth of 2.96 Å"], "bader_charges_from_the_first_layer_up_e": [-0.16, -0.04], "Hirshfeld_moments_from_the_first_layer_up_muB": [0.0, 0.0], "top_layer's_d_band_centre_within_-10_to_8_eV_of_the_Fermi_level_eV": -1.81, "work_function_eV": 5.03, "atoms_ang": ["Cu 0.000 0.000 2.000", "Cu 1.259 1.780 3.259", "Cu 0.000 0.000 4.518", "Cu 1.259 1.780 5.776", "Cu 0.000 0.000 7.036", "Cu 1.260 1.780 8.292", "Cu 0.001 0.000 9.556", "Cu 1.260 1.780 10.809", "Cu 0.002 0.000 12.073", "Cu 1.261 1.780 13.320", "Cu 0.002 0.000 14.587", "Pd 1.262 1.780 15.956", "Pd 2.521 3.561 17.544"]}, "with 3 layers": {"neighbours_beneath_from_the_first_layer_up": ["4 Cu at 2.58 Å and 1 Cu at 2.63 Å, and straight above Cu at a depth of 2.63 Å", "4 Pd at 2.71 Å and 1 Cu at 3.00 Å, and straight above Cu at a depth of 3.00 Å", "4 Pd at 2.68 Å, and straight above Pd at a depth of 3.18 Å"], "bader_charges_from_the_first_layer_up_e": [-0.16, -0.02, -0.02], "Hirshfeld_moments_from_the_first_layer_up_muB": [0.0, 0.0, 0.0], "top_layer's_d_band_centre_within_-10_to_8_eV_of_the_Fermi_level_eV": -1.87, "work_function_eV": 4.99, "atoms_ang": ["Cu 0.000 0.000 2.000", "Cu 1.259 1.780 3.259", "Cu 0.000 0.000 4.518", "Cu 1.259 1.780 5.776", "Cu 0.000 0.000 7.035", "Cu 1.259 1.780 8.294", "Cu 0.001 0.000 9.553", "Cu 1.260 1.780 10.813", "Cu 0.001 0.000 12.068", "Cu 1.260 1.780 13.328", "Cu 0.001 0.000 14.574", "Pd 1.260 1.780 15.956", "Pd 2.519 3.561 17.572", "Pd 3.778 5.341 19.138"]}, "with the buried layer": {"top_atoms_ang": ["Cu 0.000 0.000 12.083", "Cu 1.259 1.780 13.336", "Pd 0.000 0.000 14.764", "Cu 1.259 1.780 16.055"]}}, "run_times": ["r²SCAN+rVV10 relaxation of a bulk metal in the DFT code, 2 runs (1 atoms): 8 to 9 s each on 8 vCPUs (AMD EPYC).", "r²SCAN+rVV10 relaxation of a clean slab (11 atoms): 84 s on 16 vCPUs (AMD EPYC).", "r²SCAN+rVV10 relaxation of whole layers, with the search for lower states, in the DFT code, 16 runs (12 to 14 atoms): 208 to 1,072 s each on 8 vCPUs (AMD EPYC, AMD EPYC 9755, Intel Xeon).", "r²SCAN+rVV10 relaxation of whole layers from a shifted start, with no symmetry, in the DFT code, 4 runs (12 to 14 atoms): 61 to 140 s each on 8 vCPUs (AMD EPYC).", "PBEsol relaxation of a bulk metal in the DFT code, 2 runs (1 atoms): 7 s each on 8 vCPUs (AMD EPYC).", "PBEsol relaxation of a clean slab (11 atoms): 15 s on 16 vCPUs (AMD EPYC).", "PBEsol relaxation of whole layers, with the search for lower states, in the DFT code, 4 runs (12 to 14 atoms): 93 to 146 s each on 8 vCPUs (AMD EPYC).", "PBEsol relaxation of whole layers from a shifted start, with no symmetry, in the DFT code, 4 runs (12 to 14 atoms): 50 to 125 s each on 8 vCPUs (AMD EPYC).", "rev-vdW-DF2 relaxation of a bulk metal in the DFT code, 2 runs (1 atoms): 8 to 9 s each on 8 vCPUs (AMD EPYC).", "rev-vdW-DF2 relaxation of a clean slab (11 atoms): 16 s on 16 vCPUs (AMD EPYC).", "rev-vdW-DF2 relaxation of whole layers, with the search for lower states, in the DFT code, 4 runs (12 to 14 atoms): 117 to 150 s each on 8 vCPUs (AMD EPYC).", "rev-vdW-DF2 relaxation of whole layers from a shifted start, with no symmetry, in the DFT code, 4 runs (12 to 14 atoms): 71 to 109 s each on 8 vCPUs (AMD EPYC).", "RPBE relaxation of a bulk metal in the DFT code, 2 runs (1 atoms): 6 to 12 s each on 8 vCPUs (AMD EPYC).", "RPBE relaxation of a clean slab (11 atoms): 14 s on 16 vCPUs (AMD EPYC).", "RPBE relaxation of whole layers, with the search for lower states, in the DFT code, 4 runs (12 to 14 atoms): 69 to 151 s each on 8 vCPUs (AMD EPYC).", "RPBE relaxation of whole layers from a shifted start, with no symmetry, in the DFT code, 4 runs (12 to 14 atoms): 73 to 89 s each on 8 vCPUs (AMD EPYC).", "r²SCAN+rVV10 single point of a clean slab, with the search for lower states, in the DFT code (11 atoms): 66 s on 16 vCPUs (AMD EPYC).", "r²SCAN+rVV10 states of a free atom in the DFT code (1 atoms): 108 s on 8 vCPUs (AMD EPYC).", "PBEsol single point of a clean slab, with the search for lower states, in the DFT code (11 atoms): 39 s on 16 vCPUs (AMD EPYC).", "PBEsol states of a free atom in the DFT code (1 atoms): 14 s on 8 vCPUs (AMD EPYC).", "rev-vdW-DF2 single point of a clean slab, with the search for lower states, in the DFT code (11 atoms): 42 s on 16 vCPUs (AMD EPYC).", "rev-vdW-DF2 states of a free atom in the DFT code (1 atoms): 28 s on 8 vCPUs (AMD EPYC).", "RPBE single point of a clean slab, with the search for lower states, in the DFT code (11 atoms): 42 s on 16 vCPUs (AMD EPYC).", "RPBE states of a free atom in the DFT code (1 atoms): 18 s on 8 vCPUs (AMD EPYC)."]}